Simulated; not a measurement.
{"series": "Wet etching by F⁻, with 3 further water molecules: M(NH₂)₂(NH₃)–NHM(NH₂)₂(NH₃)", "what_changes": "the element M", "about": "These values are gathered from the members' own records, and the series may have further members that aren't given here. A pair of members is compared in the methods that have both. The methods disagree on it if two put it in opposite orders, each by more than any stated margin, and it's otherwise too close to tell if one is within that margin. Signs are counted likewise. A percentage is null where the mean size is within the margin. Agreement between methods doesn't show that they're right.", "quantities": [{"quantity": "the free-energy barrier at 25 °C, in kJ/mol, as the largest rise from the separate reactants, their complex or an intermediate", "methods_and_checks": ["Each cluster is a free molecule, whose name gives the bond that breaks after a dash, or as atoms 1 and 2 of its SMILES, and one step's rate isn't a film's etch rate. The functionals' values are def2-TZVPD single points by PySCF 2.15.1, in SMD water unless another continuum is named, on B3LYP-D4's structures, which a learned potential proposed, and with B3LYP-D4's vibrations. Any CCSD(T) is Psi4 1.11's DLPNO, with MP2's correction to the basis limit and ωB97M-V's solvation. The separate reactants are the cluster alone, and the etchant with its waters, each at 1 mol/L but for water, which is pure. Every method's barrier is along the path whose top is the lowest found by ωB97M-V, though it may start from a minimum beside that path, and every method's highest free energy is on that same path, which needn't be the lowest by the other methods. These calculations missed their check against measurements. ωB97M-V's barriers are 13 kJ/mol (17%) off on average for molecules in water, and order 49 of 53 clearly different pairs rightly, but its differences are about as far off as the measured ones are large. Against films' etch rates it's 27 kJ/mol (30%) off for Si, Ge and their compounds, and 44 (54%) too low for metals' oxides. It orders only 24 of 35 clear pairs of films rightly, and wrongly makes nitride faster than silica in dilute HF, and Ge slower than Si in H₂O₂.", "A metal starts with at most four neighbours here, fewer than it has in many solids, and so may react far more easily than its film. Its levels include its uptake of water, which is taken to be fast, so they aren't like for like with a nonmetal's. It can take up only the case's own few waters, which it shares with any second metal, so it may still have too few."], "members": [{"member": "Al(NH₂)₂(NH₃)–NHAl(NH₂)₂(NH₃)", "note": "Binding first. The cluster's form has NH₂(Al) and NH₂(Al)(Al) in place of the named form's NH(Al)(Al) and NH₃(Al), since none was found that is clearly lower by ωB97M-V. Its record lists a doubt.", "ωB97M-V": 63.2, "PBE0-D3(BJ)": 62.3, "r²SCAN-D4": 63.8, "LC-ωPBE-D3(BJ)": 62.9, "ωB97M-V in C-PCM": 67.0}, {"member": "Ga(NH₂)₂(NH₃)–NHGa(NH₂)₂(NH₃)", "note": "Binding first. The cluster's form has NH₂(Ga) and NH₂(Ga)(Ga) in place of the named form's NH(Ga)(Ga) and NH₃(Ga), since none was found that is clearly lower by ωB97M-V.", "ωB97M-V": 51.3, "PBE0-D3(BJ)": 60.1, "r²SCAN-D4": 52.8, "LC-ωPBE-D3(BJ)": 61.1, "ωB97M-V in C-PCM": 53.2}, {"member": "In(NH₂)₂(NH₃)–NHIn(NH₂)₂(NH₃)", "note": "Binding first. The cluster's form has NH₂(In) and NH₂(In)(In) in place of the named form's NH(In)(In) and NH₃(In), since none was found that is clearly lower by ωB97M-V.", "ωB97M-V": 43.3, "PBE0-D3(BJ)": 52.9, "r²SCAN-D4": 42.8, "LC-ωPBE-D3(BJ)": 51.0, "ωB97M-V in C-PCM": 51.2}], "agreement": {"margin": 4.0, "all methods": {"on_each_member's_sign": {"agree": 3, "disagree": 0}, "on_each_pair's_order": {"agree": 1, "disagree": 0, "too_close_to_tell": 2}}, "PBE0-D3(BJ) against ωB97M-V": {"on_each_member's_sign": {"agree": 3, "disagree": 0}, "on_each_pair's_order": {"agree": 2, "disagree": 0, "too_close_to_tell": 1}, "mean_difference": 5.83, "mean_absolute_difference_as_percent_of_the_mean_size": 12.2, "mean_absolute_difference_in_changes_between_members_as_percent_of_their_mean_size": 52.8}, "r²SCAN-D4 against ωB97M-V": {"on_each_member's_sign": {"agree": 3, "disagree": 0}, "on_each_pair's_order": {"agree": 3, "disagree": 0}, "mean_difference": 0.533, "mean_absolute_difference_as_percent_of_the_mean_size": 1.6, "mean_absolute_difference_in_changes_between_members_as_percent_of_their_mean_size": 10.1}, "LC-ωPBE-D3(BJ) against ωB97M-V": {"on_each_member's_sign": {"agree": 3, "disagree": 0}, "on_each_pair's_order": {"agree": 2, "disagree": 0, "too_close_to_tell": 1}, "mean_difference": 5.73, "mean_absolute_difference_as_percent_of_the_mean_size": 11.3, "mean_absolute_difference_in_changes_between_members_as_percent_of_their_mean_size": 50.8}, "ωB97M-V in C-PCM against ωB97M-V": {"on_each_member's_sign": {"agree": 3, "disagree": 0}, "on_each_pair's_order": {"agree": 2, "disagree": 0, "too_close_to_tell": 1}, "mean_difference": 4.53, "mean_absolute_difference_as_percent_of_the_mean_size": 8.6, "mean_absolute_difference_in_changes_between_members_as_percent_of_their_mean_size": 30.2}}}, {"quantity": "the path's highest free energy above the separate reactants at 25 °C, in kJ/mol", "methods_and_checks": ["Each cluster is a free molecule, whose name gives the bond that breaks after a dash, or as atoms 1 and 2 of its SMILES, and one step's rate isn't a film's etch rate. The functionals' values are def2-TZVPD single points by PySCF 2.15.1, in SMD water unless another continuum is named, on B3LYP-D4's structures, which a learned potential proposed, and with B3LYP-D4's vibrations. Any CCSD(T) is Psi4 1.11's DLPNO, with MP2's correction to the basis limit and ωB97M-V's solvation. The separate reactants are the cluster alone, and the etchant with its waters, each at 1 mol/L but for water, which is pure. Every method's barrier is along the path whose top is the lowest found by ωB97M-V, though it may start from a minimum beside that path, and every method's highest free energy is on that same path, which needn't be the lowest by the other methods. These calculations missed their check against measurements. ωB97M-V's barriers are 13 kJ/mol (17%) off on average for molecules in water, and order 49 of 53 clearly different pairs rightly, but its differences are about as far off as the measured ones are large. Against films' etch rates it's 27 kJ/mol (30%) off for Si, Ge and their compounds, and 44 (54%) too low for metals' oxides. It orders only 24 of 35 clear pairs of films rightly, and wrongly makes nitride faster than silica in dilute HF, and Ge slower than Si in H₂O₂.", "A metal starts with at most four neighbours here, fewer than it has in many solids, and so may react far more easily than its film. Its levels include its uptake of water, which is taken to be fast, so they aren't like for like with a nonmetal's. It can take up only the case's own few waters, which it shares with any second metal, so it may still have too few."], "members": [{"member": "Al(NH₂)₂(NH₃)–NHAl(NH₂)₂(NH₃)", "ωB97M-V": -61.1, "PBE0-D3(BJ)": -48.6, "r²SCAN-D4": -65.4, "LC-ωPBE-D3(BJ)": -58.4, "ωB97M-V in C-PCM": -40.6}, {"member": "Ga(NH₂)₂(NH₃)–NHGa(NH₂)₂(NH₃)", "ωB97M-V": 10.6, "PBE0-D3(BJ)": 27.1, "r²SCAN-D4": 1.1, "LC-ωPBE-D3(BJ)": 29.4, "ωB97M-V in C-PCM": 29.2}, {"member": "In(NH₂)₂(NH₃)–NHIn(NH₂)₂(NH₃)", "ωB97M-V": -63.2, "PBE0-D3(BJ)": -37.1, "r²SCAN-D4": -75.7, "LC-ωPBE-D3(BJ)": -51.8, "ωB97M-V in C-PCM": -43.4}], "agreement": {"margin": 4.0, "all methods": {"on_each_member's_sign": {"agree": 2, "disagree": 0, "too_close_to_tell": 1}, "on_each_pair's_order": {"agree": 2, "disagree": 1}}, "PBE0-D3(BJ) against ωB97M-V": {"on_each_member's_sign": {"agree": 3, "disagree": 0}, "on_each_pair's_order": {"agree": 2, "disagree": 0, "too_close_to_tell": 1}, "mean_difference": 18.4, "mean_absolute_difference_as_percent_of_the_mean_size": 40.8, "mean_absolute_difference_in_changes_between_members_as_percent_of_their_mean_size": 18.4}, "r²SCAN-D4 against ωB97M-V": {"on_each_member's_sign": {"agree": 2, "disagree": 0, "too_close_to_tell": 1}, "on_each_pair's_order": {"agree": 2, "disagree": 0, "too_close_to_tell": 1}, "mean_difference": -8.77, "mean_absolute_difference_as_percent_of_the_mean_size": 19.5, "mean_absolute_difference_in_changes_between_members_as_percent_of_their_mean_size": 11.1}, "LC-ωPBE-D3(BJ) against ωB97M-V": {"on_each_member's_sign": {"agree": 3, "disagree": 0}, "on_each_pair's_order": {"agree": 2, "disagree": 0, "too_close_to_tell": 1}, "mean_difference": 11.0, "mean_absolute_difference_as_percent_of_the_mean_size": 24.4, "mean_absolute_difference_in_changes_between_members_as_percent_of_their_mean_size": 21.8}, "ωB97M-V in C-PCM against ωB97M-V": {"on_each_member's_sign": {"agree": 3, "disagree": 0}, "on_each_pair's_order": {"agree": 2, "disagree": 0, "too_close_to_tell": 1}, "mean_difference": 19.6, "mean_absolute_difference_as_percent_of_the_mean_size": 43.7, "mean_absolute_difference_in_changes_between_members_as_percent_of_their_mean_size": 2.6}}}]}